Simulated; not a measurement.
{"subject": "Diffusion of Cl in place of Si, with one Si vacancy, along the (011) twin boundary of NiSi (MnP type)", "series": ["Vacancies, alone or with a guest, diffusing along the (011) twin boundary of NiSi (MnP type), in which the moving element changes", "Diffusion of Cl in place of Si, with one Si vacancy, along grain boundaries of NiSi (MnP type), in which the boundary changes"], "method": "Plane-wave PAW r²SCAN, at a cutoff of 480 eV, with no spin–orbit coupling, zero-point energy, tunnelling or entropy. The periodic cell has 160 sites and one defect, 8.3 Å from its images. Its size is fixed, as are the atoms at its second boundary, 14.4 Å away. The perfect crystal's cell has 96 sites, and meshes that are about as dense. A learned potential proposed the defect's forms and the hops between them, some of several atoms at once, within about 4.5 Å of the boundary. An optimiser of ours then relaxed on r²SCAN's forces the forms that might be lowest, and the forms and saddles of the lowest routes, aiming at 0.03 eV/Å, on 6 k-points and with a Gaussian smearing of 0.25 eV. Those runs had no spin. It passed by those of the host's hops that the potential, corrected by the case's DFT results, put about 0.3 eV or more under their route's top. Hops in which atoms pass from site to site in a ring round the cell, or that take an antisite about half its width from the rest of the defect, were left out. Each relaxed hop was traced from end to end, in steps that move no atom by more than about 1 Å, so a short one may have no points but its ends and its top. No frequencies were calculated. Each energy is a single point on 31 k-points, with a search for lower electronic states, extrapolated from a smearing of 0.15 eV. There the program solves a few k-points and interpolates to the rest, and the search's trials take a coarser mesh. The other methods are such single points on r²SCAN's deciding structures, on 31 k-points, scaled to their own volume of NiSi: PBEsol (390 eV, lengths × 0.9978) and RPBE (390 eV, lengths × 1.0162). Lengths, charges and moments are r²SCAN's. A route is a chain of hops that carries Cl on without end, at least partly along the named direction, and its migration barrier is its highest point over that defect's lowest form. A guest and its vacancy or extra atom travel together, within about half the cell's width, so routes on which they part are left out. Of the host's atoms only Si was sent from site to site, so forms and routes with antisites weren't sought, though any that turned up count. They could raise or lower the barrier. Each migration barrier counts from the lowest state in its own cell, so where the boundary binds the mover it can have a higher one than the crystal and still carry more.", "known_errors": "In random cases without a gap, a second search, twice as hard and on another potential, changed the easiest direction's value by 0.03 eV on average (2% of the mean value), and by over 0.1 eV in 4 of 32, and the other direction's by 0.02 eV on average (1% of the mean value), and by over 0.1 eV in 3 of 32. In tests, mostly of metals' grain boundaries, a new search in a cell of about twice the area changed the easiest direction's value by 0.15 eV on average (8% of the mean value), and by over 0.1 eV in 7 of 12, and the other direction's by 0.13 eV on average (6% of the mean value), and by over 0.1 eV in 3 of 11. One ordered boundary or interface at 0 K isn't a real one, which is more disordered and has many routes. ", "lab_check": "Too few measurements could be compared to pass or fail our migration barriers in conducting compounds. The mean error of r²SCAN was 1.56 eV for 3 loosely measured activation energies of guests in films of TiN (205% of their size, with all of ours too high). Such measurements disagree widely, and a film may have open gaps between its grains.", "clean_boundary": {"method": "r²SCAN", "crystal": "MnP type", "disorientation_deg": 62.13, "energy_J_m2": 0.279, "excess_volume_A": 0.04, "work_of_separation_J_m2": 3.16, "roomiest_hole_radius_A": 1.95, "roomiest_hole_radius_in_the_bulk_A": 1.93, "repeat_in_coincidence_cells": 1, "found_by": "A search of 854 trials on interatomic potentials, ranked by the learned PET-MAD, varied the grains' slide, the boundary's number of atoms and its repeat, at the crystal's composition. r²SCAN relaxed the lowest candidates, and this is the lowest of those that ended soundly, or the simplest that ties with it."}, "in_the_perfect_crystal": [{"defect": "Cl in place of Si, with one Si vacancy", "searched": {"PET-MAD": {"starts": 53, "forms": 23, "paths": 134}, "r²SCAN": {"forms": 4, "paths": 4, "further_tops_looked_at": 3}}, "forms": [{"form": "A", "Cl": {"neighbours_A": {"Ni": [2.23, 2.27, 2.31, 2.4]}, "next_atom_beyond_those_A": 2.67, "Voronoi_volume_A3": 14.7, "from_the_nearest_Si_site_A": 0.37, "Bader_charge_e": -0.56}, "emptiest_Si_site_before_it_was_emptied": {"neighbours_A": {"Ni": [2.26, 2.31, 2.31, 2.36, 2.39, 2.39], "Si": [2.65, 2.65]}, "next_atom_beyond_those_A": 3.16, "Voronoi_volume_A3": 12.3}, "nearest_atom_to_that_site_now_A": 2.27, "Cl_to_that_A": 2.32, "over_the_lowest_form_eV": {"r²SCAN": 0.0}}, {"form": "B", "Cl": {"neighbours_A": {"Ni": [2.22, 2.26, 2.32, 2.5, 2.53, 2.6], "Si": [2.75]}, "next_atom_beyond_those_A": 2.96, "Voronoi_volume_A3": 13.5, "from_the_nearest_Si_site_A": 0.24, "Bader_charge_e": -0.57}, "emptiest_Si_site_before_it_was_emptied": {"neighbours_A": {"Ni": [2.26, 2.31, 2.31, 2.36, 2.39, 2.39], "Si": [2.65, 2.65]}, "next_atom_beyond_those_A": 3.16, "Voronoi_volume_A3": 12.3}, "nearest_atom_to_that_site_now_A": 2.27, "Cl_to_that_A": 3.16, "over_the_lowest_form_eV": {"r²SCAN": 0.61}}, {"form": "C", "Cl": {"neighbours_A": {"Ni": [2.11], "Si": [2.2]}, "next_atom_beyond_those_A": 2.65, "Voronoi_volume_A3": 18.4, "from_the_nearest_Si_site_A": 1.76, "Bader_charge_e": -0.74}, "emptiest_Si_site_before_it_was_emptied": {"neighbours_A": {"Ni": [2.26, 2.31, 2.31, 2.36, 2.39, 2.39], "Si": [2.65, 2.65]}, "next_atom_beyond_those_A": 3.16, "Voronoi_volume_A3": 12.3}, "nearest_atom_to_that_site_now_A": 1.78, "Cl_to_that_A": 1.78, "host_atoms_well_off_their_sites": 1, "over_the_lowest_form_eV": {"r²SCAN": 1.32}}], "main_hops": [{"hop": 1, "between_forms": ["B", "C"], "atoms_that_move_A": [["Ni", 1.71], ["Cl", 1.62]], "Cl_at_the_top": {"neighbours_A": {"Ni": [2.12, 2.27], "Si": [2.23]}, "next_atom_beyond_those_A": 2.72, "Voronoi_volume_A3": 17.4, "Bader_charge_e": -0.69}, "top_over_its_two_ends_eV": {"r²SCAN": [0.84, 0.13]}, "top_over_the_lowest_form_eV": {"r²SCAN": 1.45}}], "lowest_route_in_any_direction": {"hops_in_a_repeat": 10, "repeat_A": 3.34, "highest_hop": 1, "migration_barrier_eV": {"r²SCAN": 1.45, "PBEsol": 1.47, "RPBE": 1.27}}}], "at_the_boundary": [{"defect": "Cl in place of Si, with one Si vacancy", "searched": {"PET-MAD": {"starts": 89, "forms": 133, "paths": 1087}, "r²SCAN": {"forms": 35, "paths": 27, "further_tops_looked_at": 40}}, "forms": [{"form": "A", "Cl": {"height_A": 2.27, "neighbours_A": {"Ni": [2.27, 2.27, 2.35, 2.36, 2.38]}, "next_atom_beyond_those_A": 2.74, "Voronoi_volume_A3": 14.5, "from_the_nearest_Si_site_A": 0.35, "Bader_charge_e": -0.57}, "emptiest_Si_site_before_it_was_emptied": {"height_A": 3.84, "neighbours_A": {"Ni": [2.26, 2.29, 2.31, 2.36, 2.38, 2.38], "Si": [2.65, 2.69]}, "next_atom_beyond_those_A": 3.14, "Voronoi_volume_A3": 12.4}, "nearest_atom_to_that_site_now_A": 2.27, "Cl_to_that_A": 2.35, "over_the_lowest_form_eV": {"r²SCAN": 0.0}}, {"form": "B", "Cl": {"height_A": 3.46, "neighbours_A": {"Ni": [2.26, 2.27, 2.35, 2.35, 2.38]}, "next_atom_beyond_those_A": 2.71, "Voronoi_volume_A3": 14.5, "from_the_nearest_Si_site_A": 0.9, "Bader_charge_e": -0.57}, "emptiest_Si_site_before_it_was_emptied": {"height_A": 1.96, "neighbours_A": {"Ni": [2.22, 2.24, 2.3, 2.34, 2.38, 2.52], "Si": [2.61, 2.69]}, "next_atom_beyond_those_A": 3.15, "Voronoi_volume_A3": 12.2}, "nearest_atom_to_that_site_now_A": 1.85, "Cl_to_that_A": 2.82, "over_the_lowest_form_eV": {"r²SCAN": 0.01}}, {"form": "C", "Cl": {"height_A": 1.95, "neighbours_A": {"Ni": [2.19, 2.29, 2.3, 2.32]}, "next_atom_beyond_those_A": 2.71, "Voronoi_volume_A3": 13.6, "from_the_nearest_Si_site_A": 0.31, "Bader_charge_e": -0.59}, "emptiest_Si_site_before_it_was_emptied": {"height_A": 1.96, "neighbours_A": {"Ni": [2.22, 2.24, 2.3, 2.34, 2.38, 2.52], "Si": [2.61, 2.69]}, "next_atom_beyond_those_A": 3.15, "Voronoi_volume_A3": 12.2}, "nearest_atom_to_that_site_now_A": 2.16, "Cl_to_that_A": 3.04, "over_the_lowest_form_eV": {"r²SCAN": 0.18}}, {"form": "D", "Cl": {"height_A": 2.05, "neighbours_A": {"Ni": [2.19, 2.29, 2.34, 2.36, 2.58, 2.79], "Si": [2.78, 2.85]}, "next_atom_beyond_those_A": 3.18, "Voronoi_volume_A3": 13.6, "from_the_nearest_Si_site_A": 0.18, "Bader_charge_e": -0.58}, "emptiest_Si_site_before_it_was_emptied": {"height_A": 1.96, "neighbours_A": {"Ni": [2.22, 2.24, 2.3, 2.34, 2.38, 2.52], "Si": [2.61, 2.69]}, "next_atom_beyond_those_A": 3.15, "Voronoi_volume_A3": 12.2}, "nearest_atom_to_that_site_now_A": 2.19, "Cl_to_that_A": 3.17, "over_the_lowest_form_eV": {"r²SCAN": 0.28}}, {"form": "E", "Cl": {"height_A": 0.9, "neighbours_A": {"Ni": [2.14, 2.33, 2.44, 2.48, 2.57]}, "next_atom_beyond_those_A": 2.82, "Voronoi_volume_A3": 14.5, "from_the_nearest_Si_site_A": 0.31, "Bader_charge_e": -0.57}, "emptiest_Si_site_before_it_was_emptied": {"height_A": 0.95, "neighbours_A": {"Ni": [2.31, 2.32, 2.33, 2.34, 2.36, 2.38], "Si": [2.59, 2.61]}, "next_atom_beyond_those_A": 3.15, "Voronoi_volume_A3": 12.4}, "nearest_atom_to_that_site_now_A": 2.11, "Cl_to_that_A": 3.14, "over_the_lowest_form_eV": {"r²SCAN": 0.52}}, {"form": "F", "Cl": {"height_A": 1.66, "neighbours_A": {"Ni": [2.15, 2.24, 2.27, 2.37]}, "next_atom_beyond_those_A": 2.74, "Voronoi_volume_A3": 13.9, "from_the_nearest_Si_site_A": 0.69, "Bader_charge_e": -0.58}, "emptiest_Si_site_before_it_was_emptied": {"height_A": 0.95, "neighbours_A": {"Ni": [2.31, 2.32, 2.33, 2.34, 2.36, 2.38], "Si": [2.59, 2.61]}, "next_atom_beyond_those_A": 3.15, "Voronoi_volume_A3": 12.4}, "nearest_atom_to_that_site_now_A": 2.24, "Cl_to_that_A": 3.13, "over_the_lowest_form_eV": {"r²SCAN": 0.61}}, {"form": "G", "Cl": {"height_A": 0.97, "neighbours_A": {"Ni": [2.19, 2.31, 2.33, 2.48, 2.59, 2.79]}, "next_atom_beyond_those_A": 2.89, "Voronoi_volume_A3": 14.1, "from_the_nearest_Si_site_A": 0.36, "Bader_charge_e": -0.55}, "emptiest_Si_site_before_it_was_emptied": {"height_A": 0.95, "neighbours_A": {"Ni": [2.31, 2.32, 2.33, 2.34, 2.36, 2.38], "Si": [2.59, 2.61]}, "next_atom_beyond_those_A": 3.15, "Voronoi_volume_A3": 12.4}, "nearest_atom_to_that_site_now_A": 1.99, "Cl_to_that_A": 4.45, "over_the_lowest_form_eV": {"r²SCAN": 0.83}}], "main_hops": [{"hop": 1, "between_forms": ["C", "D"], "atoms_that_move_A": [["Cl", 2.92]], "Cl_at_the_top": {"height_A": 1.78, "neighbours_A": {"Ni": [2.07, 2.15]}, "next_atom_beyond_those_A": 2.51, "Voronoi_volume_A3": 15.4, "Bader_charge_e": -0.58}, "top_over_its_two_ends_eV": {"r²SCAN": [1.17, 1.06]}, "top_over_the_lowest_form_eV": {"r²SCAN": 1.35}}, {"hop": 2, "between_forms": ["F", "C"], "atoms_that_move_A": [["Si", 3.01]], "Si_at_the_top": {"height_A": 1.36, "neighbours_A": {"Ni": [2.12, 2.13, 2.33]}, "next_atom_beyond_those_A": 2.61, "Voronoi_volume_A3": 14.6, "Bader_charge_e": 0.64}, "top_over_its_two_ends_eV": {"r²SCAN": [0.78, 1.21]}, "top_over_the_lowest_form_eV": {"r²SCAN": 1.39}}, {"hop": 3, "between_forms": ["one that isn't listed", "one that isn't listed"], "atoms_that_move_A": [["Si", 3.19], ["Ni", 0.82]], "Si_at_the_top": {"height_A": 2.68, "neighbours_A": {"Ni": [2.14, 2.17, 2.18, 2.22], "Si": [2.38, 2.51]}, "next_atom_beyond_those_A": 2.78, "Voronoi_volume_A3": 12.7, "Bader_charge_e": 0.66}, "top_over_the_lowest_form_eV": {"r²SCAN": 1.4}}, {"hop": 4, "between_forms": ["one that isn't listed", "C"], "atoms_that_move_A": [["Si", 3.1]], "Si_at_the_top": {"height_A": 2.99, "neighbours_A": {"Ni": [2.11, 2.14]}, "next_atom_beyond_those_A": 2.46, "Voronoi_volume_A3": 13.6, "Bader_charge_e": 0.64}, "top_over_the_lowest_form_eV": {"r²SCAN": 1.4}}, {"hop": 5, "between_forms": ["one that isn't listed", "E"], "atoms_that_move_A": [["Si", 3.05]], "Si_at_the_top": {"height_A": 1.32, "neighbours_A": {"Ni": [2.11, 2.12]}, "next_atom_beyond_those_A": 2.42, "Voronoi_volume_A3": 14.5, "Bader_charge_e": 0.67}, "top_over_the_lowest_form_eV": {"r²SCAN": 1.41}}, {"hop": 6, "between_forms": ["E", "G"], "atoms_that_move_A": [["Si", 2.34]], "Si_at_the_top": {"height_A": 0.19, "neighbours_A": {"Ni": [2.12, 2.14]}, "next_atom_beyond_those_A": 2.41, "Voronoi_volume_A3": 14.3, "Bader_charge_e": 0.65}, "top_over_its_two_ends_eV": {"r²SCAN": [0.93, 0.62]}, "top_over_the_lowest_form_eV": {"r²SCAN": 1.45}}], "lowest_route_along_[100]": {"hops_in_a_repeat": 72, "repeat_A": {"[100]": 5.11, "[01-1]": 6.5}, "highest_hop": 6, "migration_barrier_eV": {"r²SCAN": 1.45, "PBEsol": 1.45, "RPBE": 1.29}}, "lowest_route_along_[01-1]": {"hops_in_a_repeat": 42, "repeat_A": {"[100]": 0.0, "[01-1]": 6.5}, "highest_hop": 5, "migration_barrier_eV": {"r²SCAN": 1.41, "PBEsol": 1.43, "RPBE": 1.26}}}], "result": {"in the perfect crystal": {"migration_barrier_eV": {"r²SCAN": 1.45, "PBEsol": 1.47, "RPBE": 1.27}}, "along [100]": {"migration_barrier_eV": {"r²SCAN": 1.45, "PBEsol": 1.45, "RPBE": 1.29}}, "along [01-1]": {"migration_barrier_eV": {"r²SCAN": 1.41, "PBEsol": 1.43, "RPBE": 1.26}}, "segregation_energy_eV_negative_if_bound": {"r²SCAN": -0.42, "PBEsol": -0.4, "RPBE": -0.35}, "easiest_top_over_the_lowest_state_in_the_perfect_crystal_eV": {"r²SCAN": 0.99, "PBEsol": 1.04, "RPBE": 0.92}, "easiest_direction_less_the_perfect_crystal_eV": {"r²SCAN": -0.04, "PBEsol": -0.03, "RPBE": -0.01}, "agreement": "In r²SCAN, PBEsol and RPBE the difference is within 0.05 eV of zero.", "with_the_segregation_energy_counted": {"about": "That difference plus the segregation energy is the change in the activation energy of the flux that this defect carries, while it's dilute and in equilibrium with the perfect crystal. A strongly bound one soon fills its sites, and then gains less. Another defect may carry more.", "easiest_direction_less_the_perfect_crystal_eV": {"r²SCAN": -0.46, "PBEsol": -0.43, "RPBE": -0.35}, "agreement": "The methods agree on the sign. In r²SCAN, PBEsol and RPBE that flux has a lower activation energy along the boundary. They span 0.11 eV, or 24% of the largest."}, "log10_rates": {"about": "The common logarithm of (kT/h) exp(−E/kT), per second, with that migration barrier as E. The prefactor is assumed, and entropies and correlation are left out, so it may be off by a few powers of ten. It's for a defect that is already there.", "at_100_C": {"easiest direction": {"r²SCAN": -6.2, "PBEsol": -6.4, "RPBE": -4.1, "spread": 2.3}, "perfect crystal": {"r²SCAN": -6.7, "PBEsol": -7.0, "RPBE": -4.3, "spread": 2.7}}, "at_400_C": {"easiest direction": {"r²SCAN": 2.6, "PBEsol": 2.4, "RPBE": 3.7, "spread": 1.3}, "perfect crystal": {"r²SCAN": 2.3, "PBEsol": 2.1, "RPBE": 3.6, "spread": 1.5}}}}, "structures": {"of": "Cl in place of Si, with one Si vacancy, at the boundary, relaxed in r²SCAN", "cell_A": [[5.111, 6.4961, 0.0], [-5.111, 6.4961, 0.0], [0.0, 0.0, 28.746]], "boundary_at_z_A": 14.37, "symbols": "Ni Ni Ni Ni Ni Ni Ni Ni Si Si Si Si Si Si Si Si Si Si Si Si Si Si Si Si Ni Ni Ni Ni Ni Ni Ni Ni Ni Ni Ni Ni Ni Ni Ni Ni Ni Ni Ni Ni Ni Ni Ni Ni Ni Ni Ni Ni Ni Ni Ni Ni Ni Ni Ni Ni Ni Ni Ni Ni Ni Ni Ni Ni Ni Ni Ni Ni Ni Ni Ni Ni Ni Ni Ni Ni Ni Ni Ni Ni Ni Ni Ni Ni Ni Ni Ni Ni Ni Ni Ni Ni Si Si Si Si Si Si Si Si Si Si Si Si Si Si Si Si Si Si Si Si Si Si Si Si Si Si Si Si Si Si Si Si Si Si Si Si Si Si Si Si Si Si Si Si Si Si Si Si Si Si Si Si Si Si Si Si Si Si Si Si Si Si Cl", "lowest_form_A": [[1.28, 5.98, 0.0], [3.83, 2.73, 0.0], [3.83, 5.33, 0.0], [1.28, 2.09, 0.0], [1.28, 12.48, 0.0], [3.83, 9.23, 0.0], [3.83, 11.83, 0.0], [1.28, 8.58, 0.0], [4.71, 0.76, 0.95], [0.4, 4.01, 0.95], [2.26, 5.54, 1.96], [2.85, 2.29, 1.96], [4.82, 2.29, 26.79], [0.29, 5.54, 26.79], [2.96, 0.76, 27.8], [2.15, 4.01, 27.8], [4.71, 7.26, 0.95], [0.4, 10.51, 0.95], [2.26, 12.04, 1.96], [2.85, 8.79, 1.96], [4.82, 8.79, 26.79], [0.29, 12.04, 26.79], [2.96, 7.26, 27.8], [2.15, 10.51, 27.8], [1.22, 0.96, 2.69], [3.9, 4.21, 2.69], [3.8, 0.42, 3.07], [1.32, 3.66, 3.07], [3.87, 5.93, 5.61], [1.25, 2.68, 5.59], [3.8, 2.1, 5.94], [1.32, 5.35, 5.91], [1.19, 4.35, 8.45], [3.88, 1.12, 8.41], [1.29, 0.45, 8.74], [3.82, 3.73, 8.73], [1.24, 6.16, 11.31], [3.88, 2.82, 11.28], [3.8, 5.58, 11.75], [1.37, 2.15, 11.64], [3.82, 0.51, 14.33], [1.27, 3.84, 14.32], [1.28, 1.18, 14.33], [3.81, 4.42, 14.3], [3.86, 5.54, 17.03], [1.21, 2.26, 17.09], [1.29, 6.07, 17.42], [3.77, 2.83, 17.42], [1.22, 0.56, 19.96], [3.85, 3.81, 19.96], [1.31, 4.4, 20.28], [3.78, 1.14, 20.3], [3.86, 2.11, 22.82], [1.23, 5.36, 22.81], [3.79, 5.94, 23.15], [1.3, 2.7, 23.16], [3.87, 0.42, 25.67], [1.24, 3.66, 25.67], [1.34, 0.96, 26.06], [3.77, 4.21, 26.06], [1.22, 7.46, 2.68], [3.89, 10.71, 2.69], [3.8, 6.91, 3.07], [1.32, 10.16, 3.07], [3.88, 12.43, 5.59], [1.25, 9.19, 5.6], [3.8, 8.6, 5.92], [1.33, 11.85, 5.94], [1.27, 10.83, 8.44], [3.89, 7.58, 8.44], [1.35, 7.01, 8.77], [3.83, 10.27, 8.8], [1.26, 12.54, 11.27], [3.9, 9.24, 11.27], [3.78, 12.13, 11.64], [1.4, 8.82, 11.72], [3.85, 7.02, 14.4], [1.25, 10.28, 14.36], [1.28, 7.7, 14.38], [3.72, 10.91, 14.65], [3.87, 12.03, 17.07], [1.18, 8.78, 17.06], [1.29, 12.58, 17.46], [3.78, 9.35, 17.41], [1.23, 7.06, 19.95], [3.86, 10.3, 19.95], [1.3, 10.89, 20.29], [3.78, 7.64, 20.29], [3.86, 8.61, 22.81], [1.23, 11.86, 22.81], [3.79, 12.44, 23.15], [1.31, 9.19, 23.15], [3.87, 6.91, 25.68], [1.24, 10.16, 25.67], [1.34, 7.46, 26.06], [3.77, 10.71, 26.06], [0.35, 5.59, 3.84], [4.77, 2.34, 3.86], [2.93, 3.99, 4.8], [2.2, 0.74, 4.79], [4.76, 4.05, 6.7], [0.36, 0.8, 6.69], [2.91, 5.61, 7.71], [2.18, 2.44, 7.7], [4.7, 5.63, 9.63], [0.43, 2.43, 9.54], [2.89, 0.94, 10.47], [4.83, 1.02, 12.39], [2.2, 5.85, 13.41], [2.95, 2.48, 13.37], [0.38, 5.74, 15.29], [4.68, 2.5, 15.3], [2.82, 0.95, 16.3], [2.24, 4.18, 16.27], [4.74, 0.9, 18.2], [0.34, 4.15, 18.2], [2.18, 2.5, 19.17], [2.91, 5.76, 19.14], [0.35, 2.45, 21.07], [4.73, 5.69, 21.07], [2.18, 0.82, 22.04], [2.9, 4.06, 22.04], [0.36, 0.75, 23.95], [4.74, 4.0, 23.95], [2.9, 2.35, 24.9], [2.2, 5.59, 24.9], [0.35, 12.09, 3.86], [4.77, 8.84, 3.84], [2.93, 10.49, 4.8], [2.19, 7.24, 4.79], [4.78, 10.53, 6.72], [0.38, 7.3, 6.69], [2.94, 12.15, 7.67], [2.22, 8.9, 7.68], [4.75, 12.27, 9.54], [0.38, 8.97, 9.6], [2.26, 10.64, 10.51], [2.92, 7.34, 10.52], [0.28, 10.7, 12.38], [4.86, 7.42, 12.45], [2.18, 12.21, 13.4], [2.99, 9.03, 13.46], [0.4, 12.24, 15.31], [4.76, 8.99, 15.31], [2.82, 7.47, 16.33], [2.19, 10.72, 16.38], [4.73, 7.41, 18.21], [0.3, 10.65, 18.21], [2.17, 9.01, 19.15], [2.91, 12.26, 19.16], [0.35, 8.94, 21.07], [4.74, 12.19, 21.07], [2.18, 7.31, 22.03], [2.91, 10.56, 22.03], [0.36, 7.24, 23.95], [4.74, 10.49, 23.95], [2.9, 8.84, 24.9], [2.2, 12.09, 24.9], [0.46, 4.18, 12.1]], "top_of_the_easiest_route_A": [[1.28, 5.98, 0.0], [3.83, 2.73, 0.0], [3.83, 5.33, 0.0], [1.28, 2.09, 0.0], [1.28, 12.48, 0.0], [3.83, 9.23, 0.0], [3.83, 11.83, 0.0], [1.28, 8.58, 0.0], [4.71, 0.76, 0.95], [0.4, 4.01, 0.95], [2.26, 5.54, 1.96], [2.85, 2.29, 1.96], [4.82, 2.29, 26.79], [0.29, 5.54, 26.79], [2.96, 0.76, 27.8], [2.15, 4.01, 27.8], [4.71, 7.26, 0.95], [0.4, 10.51, 0.95], [2.26, 12.04, 1.96], [2.85, 8.79, 1.96], [4.82, 8.79, 26.79], [0.29, 12.04, 26.79], [2.96, 7.26, 27.8], [2.15, 10.51, 27.8], [1.22, 0.97, 2.68], [3.9, 4.21, 2.67], [3.8, 0.42, 3.06], [1.32, 3.67, 3.07], [3.89, 5.95, 5.58], [1.26, 2.7, 5.58], [3.81, 2.11, 5.92], [1.34, 5.37, 5.9], [1.27, 4.37, 8.37], [3.9, 1.12, 8.47], [1.37, 0.53, 8.75], [3.82, 3.8, 8.79], [1.25, 6.12, 11.23], [3.85, 2.82, 11.29], [3.84, 5.47, 11.51], [1.36, 2.28, 11.69], [3.82, 0.42, 14.31], [1.09, 3.65, 14.31], [1.26, 1.03, 14.22], [3.82, 4.24, 14.58], [3.84, 5.46, 17.04], [1.2, 2.17, 17.14], [1.3, 6.02, 17.49], [3.75, 2.74, 17.42], [1.19, 0.53, 19.99], [3.84, 3.76, 20.0], [1.3, 4.36, 20.32], [3.77, 1.12, 20.34], [3.86, 2.09, 22.84], [1.22, 5.34, 22.83], [3.78, 5.93, 23.17], [1.29, 2.68, 23.17], [3.87, 0.41, 25.68], [1.23, 3.66, 25.68], [1.33, 0.96, 26.07], [3.77, 4.21, 26.07], [1.22, 7.46, 2.68], [3.9, 10.71, 2.68], [3.8, 6.91, 3.07], [1.32, 10.16, 3.07], [3.88, 12.45, 5.57], [1.25, 9.2, 5.58], [3.81, 8.61, 5.92], [1.34, 11.86, 5.92], [1.27, 10.88, 8.42], [3.9, 7.65, 8.44], [1.32, 7.04, 8.73], [3.84, 10.29, 8.74], [1.25, 12.54, 11.33], [3.94, 9.25, 11.08], [3.8, 11.99, 11.7], [1.39, 8.76, 11.63], [3.88, 6.89, 14.41], [1.35, 10.18, 14.37], [1.22, 7.53, 14.54], [3.76, 10.83, 14.99], [3.83, 11.94, 17.23], [1.17, 8.68, 17.12], [1.26, 12.52, 17.49], [3.78, 9.29, 17.41], [1.23, 7.02, 19.98], [3.85, 10.28, 19.96], [1.28, 10.84, 20.32], [3.77, 7.6, 20.31], [3.86, 8.59, 22.83], [1.22, 11.84, 22.83], [3.78, 12.42, 23.17], [1.3, 9.18, 23.17], [3.86, 6.91, 25.68], [1.24, 10.16, 25.68], [1.33, 7.46, 26.06], [3.77, 10.71, 26.06], [0.35, 5.6, 3.83], [4.77, 2.35, 3.83], [2.94, 4.0, 4.78], [2.2, 0.75, 4.78], [4.77, 4.06, 6.7], [0.38, 0.81, 6.69], [2.95, 5.7, 7.66], [2.24, 2.42, 7.66], [4.8, 5.75, 9.53], [0.47, 2.5, 9.54], [2.15, 4.14, 10.52], [2.89, 0.87, 10.55], [4.86, 0.96, 12.39], [2.93, 2.43, 13.42], [0.31, 5.67, 15.48], [4.73, 2.36, 15.32], [2.79, 0.83, 16.29], [2.18, 4.1, 16.28], [4.71, 0.83, 18.25], [0.36, 4.07, 18.23], [2.18, 2.46, 19.2], [2.91, 5.7, 19.16], [0.33, 2.42, 21.09], [4.72, 5.66, 21.1], [2.16, 0.79, 22.06], [2.9, 4.04, 22.07], [0.36, 0.73, 23.97], [4.73, 3.98, 23.96], [2.89, 2.34, 24.91], [2.2, 5.59, 24.91], [0.35, 12.09, 3.84], [4.77, 8.84, 3.84], [2.94, 10.49, 4.78], [2.2, 7.25, 4.78], [4.76, 10.56, 6.67], [0.37, 7.31, 6.68], [2.97, 12.18, 7.66], [2.21, 8.93, 7.66], [4.8, 12.19, 9.62], [0.4, 8.99, 9.59], [2.25, 10.63, 10.52], [2.9, 7.37, 10.49], [0.3, 10.6, 12.44], [4.78, 7.46, 12.37], [2.22, 12.06, 13.42], [3.86, 9.99, 13.06], [0.42, 12.13, 15.33], [4.74, 8.79, 15.33], [2.83, 7.41, 16.32], [2.1, 10.64, 16.48], [4.7, 7.34, 18.21], [0.26, 10.58, 18.25], [2.18, 8.96, 19.17], [2.87, 12.23, 19.25], [0.35, 8.9, 21.1], [4.74, 12.16, 21.09], [2.18, 7.29, 22.06], [2.9, 10.54, 22.05], [0.36, 7.23, 23.96], [4.73, 10.48, 23.96], [2.9, 8.84, 24.91], [2.2, 12.08, 24.91], [2.25, 5.72, 13.36]]}, "run_times": ["search for forms and paths on the learned potential PET-MAD (159 atoms): 6,517 s on 16 vCPUs (Intel Xeon).", "r²SCAN relaxations of forms, paths and saddles in the DFT code, 89 runs (95 to 159 atoms): 126 to 3,234 s each on 8 vCPUs (AMD EPYC, AMD EPYC 9755, Intel Xeon, Intel Xeon 6975P-C).", "search for forms and paths on the learned potential PET-MAD, 18 runs (95 to 159 atoms): 3 to 813 s each on 8 vCPUs (AMD EPYC, Intel Xeon).", "r²SCAN single point, with a search for lower electronic states, in the DFT code, 13 runs (159 atoms): 44 to 49 s each on one H100.", "PBEsol stresses of the perfect crystal, for its lattice, in the DFT code (8 atoms): 54 s on 16 vCPUs (AMD EPYC).", "PBEsol single point, with a search for lower electronic states, in the DFT code, 6 runs (159 to 160 atoms): 21 to 25 s each on one H100.", "RPBE stresses of the perfect crystal, for its lattice, in the DFT code (8 atoms): 49 s on 16 vCPUs (AMD EPYC).", "RPBE single point, with a search for lower electronic states, in the DFT code, 6 runs (159 to 160 atoms): 23 to 27 s each on one H100.", "r²SCAN single point, with a search for lower electronic states, in the DFT code (160 atoms): 42 s on one H200.", "r²SCAN single point, with a search for lower electronic states, in the DFT code, 5 runs (95 to 96 atoms): 314 to 640 s each on 8 vCPUs (AMD EPYC, Intel Xeon).", "PBEsol single point, with a search for lower electronic states, in the DFT code, 3 runs (95 to 96 atoms): 559 to 982 s each on 8 vCPUs (Intel Xeon).", "RPBE single point, with a search for lower electronic states, in the DFT code, 3 runs (95 to 96 atoms): 241 to 784 s each on 8 vCPUs (Intel Xeon)."]}